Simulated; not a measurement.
{"property": "nucleation of a metal on a surface: a small cluster, flat against heaped", "metal": "Ru", "atoms": 6, "substrate": "Si(111), with one CH₃ on each top Si atom", "series": ["Ru clusters on Si(111), with one CH₃ on each top Si atom, by the number of atoms", "Clusters of 6 atoms on Si(111), with one CH₃ on each top Si atom, by the metal", "Clusters of 6 Ru atoms, by the substrate"], "slab": "The slab was cut from the bulk crystal, with 3 bilayers and an H-capped back. The lowest bilayer and its H are held. Its cell has 99 atoms. A cluster on top may be only metastable, and bindings can't be compared between metals here.", "method": "Plane-wave PAW DFT, with a dipole correction, a 2×2 k-mesh and 0.03 eV of Gaussian smearing, from which the energies are extrapolated to none. r²SCAN+rVV10 (cutoff 510 eV) chose the structures. PBEsol (510 eV) and rev-vdW-DF2 (510 eV) relaxed those again wherever they give a value, with no wider search. All are on r²SCAN+rVV10's lattice. HSE06+D3(BJ) (510 eV) gives single points on r²SCAN+rVV10's structures. In the DFT code each final energy had a search for lower electronic states with collinear spins, which doesn't try every magnetic order. There is no spin–orbit, zero-point or thermal term, and no vibrations were calculated. The free atom is in each method's lowest state, which needn't be the real atom's.", "search": "The learned potentials PET-MAD-S v1.6.0 and PET-OMat-S v1.0.0 (with D3) and a third one relaxed 630 random, grown and altered starts, some of them as deep as the lone adatom, and any that split or came within 4.3 Å of its periodic image was dropped. r²SCAN+rVV10 at 450 eV on a 1×1 k-mesh shifted off Γ began to relax 42 of their low structures, and went on with 16, of which 9 had the full settings. A potential also chose some of the relaxations' steps, but every structure here ends on DFT's own forces (at most 0.06 eV/Å, or 0.08 in the other relaxed methods). The lone adatom was relaxed from a structure that another search had found.", "definitions": "A cluster is heaped if an atom sits on top of others, or stands over 1.2 Å above one and clearly further from the slab, so an upright one counts. Any other is called flat, and can be tilted, puckered or even three-dimensional. Either may be a saddle. One under which a bond of the slab has parted counts apart, as reacted. Reactions, alloying and defects weren't searched for. But for their difference, the energies are of the lower of flat and heaped, and a positive binding is a gain.", "known_errors": "This method missed our own marks against measurements. In r²SCAN+rVV10, dimers' binding on metals had a median error of 47% (0.09 eV; always guessing the measured median gives 34%), too strong in 6 of 14, with the right sign in 10 of 11 changes over 0.1 eV. Lone atoms' binding, nearly all on metals, had a median error of 26% (0.53 eV; always guessing the measured median gives 15%), too strong in 21 of 26, with the right sign in 48 of 62 changes over 0.1 eV. Whether the flat cluster of six is the lower gave the observed wetting in 50 of 59 pairs, and wrongly said 'wets' in 9 and 'does not wet' in 0, while guessing that metals alone are wetted gets 50. No nitride, silica or passivated face was among these. A search of twice the effort from another seed, on 25 random pairs of this sort, ended over 0.1 eV lower for 8 of 129 structures and as much higher for 1 (by at most 1.2 eV, or 11% of that one's binding against free atoms). It found 6 forms that the first hadn't, and missed 3. With a denser mesh (and a metal one layer thicker) or a wider sheet, the binding per atom of 12 clusters of four against free atoms moved by at most 0.09 eV (2%). Heaped less flat moved by at most 0.11 eV (10% of its mean size), but for one case whose new search missed the lowest heap, by 2.0 eV.", "doubts": ["Some of these results are doubtful; see the notes after them."], "note": "Its flat form's atoms differ in height by 1.9 Å, so that form isn't a level layer.", "energies_eV": {"heaped less flat, for the whole cluster (positive if flat is lower)": {"r²SCAN+rVV10": 0.96, "PBEsol": 0.81, "rev-vdW-DF2": 0.91, "HSE06+D3(BJ)": 0.94}, "binding per atom, against lone adatoms": {"r²SCAN+rVV10": 1.22, "PBEsol": 1.2, "rev-vdW-DF2": 1.33, "HSE06+D3(BJ)": 1.19}, "binding of the last atom, against a lone adatom": {"r²SCAN+rVV10": 2.13, "PBEsol": 1.95, "rev-vdW-DF2": 2.22}, "energy per atom over the bulk metal": {"r²SCAN+rVV10": 0.52, "PBEsol": 0.23, "rev-vdW-DF2": 0.63}, "binding per atom, against free atoms": {"r²SCAN+rVV10": 6.15, "PBEsol": 7.54, "rev-vdW-DF2": 6.53, "HSE06+D3(BJ)": 5.8}, "binding against two clusters, of 4 and 2 atoms": {"r²SCAN+rVV10": 3.09, "PBEsol": 2.7, "rev-vdW-DF2": 3.13, "HSE06+D3(BJ)": 3.25}, "binding against two clusters, of 3 and 3 atoms": {"r²SCAN+rVV10": 3.73, "PBEsol": 3.26, "rev-vdW-DF2": 3.79}}, "agreement_on_the_sign": {"heaped less flat, for the whole cluster (positive if flat is lower)": "all 4 methods agree", "binding per atom, against lone adatoms": "all 4 methods agree"}, "reacted_over_the_lowest_intact_in_r²SCAN+rVV10_eV": 0.67, "structures_in_r²SCAN+rVV10": {"surface_cell_ang": [[11.53, 0.0], [-5.77, 9.99]], "flat": {"shape": "three-dimensional", "raised_atoms": 0, "distances_between_neighbours_ang": [2.73, 2.74, 2.74, 2.75, 3.2], "each_atom's_nearest_in_the_slab_ang": ["Si 2.34, Si 2.39, Si 2.44, Si 2.47, Si 2.47, Si 2.49", "Si 2.35, Si 2.35, Si 2.42, Si 2.52, Si 2.55, Si 2.55", "Si 2.35, Si 2.35, Si 2.40, Si 2.52, Si 2.53, Si 2.53", "Si 2.32, Si 2.36, Si 2.41, Si 2.48, Si 2.50, Si 2.50", "Si 2.32, Si 2.36, Si 2.41, Si 2.48, Si 2.49, Si 2.50", "Si 2.34, Si 2.39, Si 2.44, Si 2.47, Si 2.48, Si 2.50"], "heights_over_the_clean_slab's_highest_atom_but_H_ang": [-3.01, -4.7, -2.8, -4.59, -4.58, -3.01], "largest_move_of_a_slab_atom_but_H_ang": 0.74, "atoms'_Hirshfeld_moments_muB": [0.0, 0.0, 0.0, 0.0, 0.0, 0.0], "moment_of_the_cell_muB": 0.0, "work_function_eV": 3.41, "binding_within_the_cluster_lifted_off_and_frozen_eV": 9.58, "binding_of_that_frozen_cluster_to_the_slab_eV": 27.34, "distance_to_its_periodic_image_ang": 6.5, "atoms_from_its_middle_ang": ["Ru -2.71 -0.79 0.77", "Ru -1.10 0.63 -0.92", "Ru 1.13 -0.65 0.98", "Ru 2.67 0.75 -0.80", "Ru 0.68 -2.69 -0.80", "Ru -0.67 2.75 0.77"], "nearest_slab_atoms_ang": ["Si 4.75 1.70 -1.19", "Si 0.90 -4.96 -1.19", "Si -0.93 5.03 1.19", "Si -4.82 -1.71 1.19", "Si -0.73 -2.07 1.16", "Si 1.43 1.67 1.15", "Si 0.75 2.07 -1.14", "Si -1.42 -1.69 -1.13", "Si -0.83 0.48 1.80", "Si 2.86 -1.66 -0.82", "Si 0.80 -0.47 -1.94", "Si 1.11 3.79 2.07", "Si -2.70 -2.85 2.08", "Si -2.90 1.68 0.90", "Si -1.14 -3.80 -2.07", "Si 2.72 2.88 -2.07", "Si -3.25 1.87 -1.36", "Si 3.27 -1.89 1.46", "Si 3.09 0.32 2.26", "Si 1.29 -2.84 2.25", "Si -3.15 -0.33 -2.09", "Si -1.29 2.89 -2.09", "Si 4.66 -0.48 -2.03", "Si 2.75 -3.80 -2.03", "Si -4.74 0.49 1.96", "Si -2.80 3.85 1.96", "Si 1.02 -4.99 1.19", "Si 4.83 1.61 1.20", "Si -1.07 5.11 -1.18", "Si -4.96 -1.63 -1.18"]}, "heaped": {"shape": "three-dimensional", "raised_atoms": 1, "distances_between_neighbours_ang": [2.79, 2.82, 2.84, 2.89, 2.99], "each_atom's_nearest_in_the_slab_ang": ["Si 2.36, Si 2.39, Si 2.39, Si 2.41, Si 2.41, Si 2.57", "Si 2.31, Si 2.46, Si 2.48, Si 2.53, Si 2.57, Si 2.59", "Si 2.32, Si 2.35, Si 2.41, Si 2.48, Si 2.48, Si 2.51", "Si 2.34, Si 2.40, Si 2.41, Si 2.49, Si 2.51, Si 2.55", "Si 2.33, Si 2.35, Si 2.40, Si 2.40, Si 2.41, Si 2.42", "Si 2.30, Si 2.34, Si 2.37, Si 2.40, Si 2.44, Si 2.57"], "heights_over_the_clean_slab's_highest_atom_but_H_ang": [-3.1, -4.29, -2.76, -4.55, -4.81, -3.39], "largest_move_of_a_slab_atom_but_H_ang": 0.83, "atoms'_Hirshfeld_moments_muB": [0.0, 0.0, 0.0, 0.0, 0.0, 0.0], "moment_of_the_cell_muB": 0.0, "work_function_eV": 3.27, "binding_within_the_cluster_lifted_off_and_frozen_eV": 9.37, "binding_of_that_frozen_cluster_to_the_slab_eV": 26.6, "distance_to_its_periodic_image_ang": 5.3, "atoms_from_its_middle_ang": ["Ru -2.65 0.22 0.71", "Ru -0.85 2.07 -0.47", "Ru 1.15 0.43 1.05", "Ru 2.74 1.95 -0.73", "Ru 0.66 -1.40 -0.99", "Ru -1.04 -3.26 0.42"], "nearest_slab_atoms_ang": ["Si -0.67 -1.07 1.00", "Si 0.91 3.21 -1.44", "Si 1.11 2.75 0.98", "Si -1.35 -0.23 -1.23", "Si -3.13 -4.04 1.15", "Si 0.86 -3.75 -1.04", "Si -0.93 1.33 1.87", "Si 1.05 -3.71 1.44", "Si 4.88 2.94 -1.15", "Si 2.85 -0.46 -0.78", "Si 0.88 0.79 -1.96", "Si -0.92 -5.01 2.07", "Si -4.86 -0.64 1.17", "Si -2.83 -1.86 1.92", "Si -1.18 -2.57 -2.05", "Si 3.35 -0.60 1.52", "Si 1.42 -1.59 2.46", "Si 3.06 1.60 2.20", "Si 2.94 4.10 -2.08", "Si -1.21 4.08 -2.03", "Si -2.92 2.76 1.00", "Si 4.64 0.78 -2.00", "Si 2.76 -2.53 -1.98", "Si -3.15 2.95 -1.27", "Si -3.05 -3.76 -1.19", "Si -4.76 1.56 1.96", "Si -3.28 0.76 -2.04", "Si 4.88 2.79 1.23", "Si -5.08 -0.50 -1.17"]}, "reacted": {"shape": "three-dimensional", "distances_between_neighbours_ang": [2.73, 2.8, 2.81, 3.05, 3.18], "each_atom's_nearest_in_the_slab_ang": ["Si 2.34, Si 2.35, Si 2.38, Si 2.46, Si 2.47, Si 2.55", "Si 2.35, Si 2.40, Si 2.45, Si 2.53, Si 2.53, Si 2.61", "Si 2.37, Si 2.37, Si 2.38, Si 2.42, Si 2.45, Si 2.59", "Si 2.33, Si 2.41, Si 2.41, Si 2.42, Si 2.43, Si 2.53", "Si 2.29, Si 2.33, Si 2.34, Si 2.35, Si 2.64", "Si 2.36, Si 2.39, Si 2.46, Si 2.47, Si 2.68"], "heights_over_the_clean_slab's_highest_atom_but_H_ang": [-2.87, -4.51, -2.99, -4.64, -3.32, -3.17], "slab_bonds_parted": {"Si–Si": 1}, "largest_move_of_a_slab_atom_but_H_ang": 0.86, "atoms'_Hirshfeld_moments_muB": [0.0, 0.0, 0.0, 0.0, 0.0, 0.0], "moment_of_the_cell_muB": 0.0, "work_function_eV": 3.19, "distance_to_its_periodic_image_ang": 4.5, "atoms_from_its_middle_ang": ["Ru -1.37 1.83 0.71", "Ru 0.78 3.24 -0.93", "Ru 2.31 1.57 0.59", "Ru -1.01 -0.31 -1.06", "Ru 0.77 -2.04 0.26", "Ru -1.47 -4.30 0.42"], "nearest_slab_atoms_ang": ["Si 0.47 -3.71 1.80", "Si 2.94 -2.60 0.90", "Si -1.25 -2.60 -1.37", "Si -1.39 4.17 0.87", "Si -1.45 -1.98 1.00", "Si -1.28 4.24 -1.44", "Si 0.56 2.69 1.74", "Si 0.34 0.19 0.88", "Si -3.26 -3.72 1.84", "Si 4.55 0.86 0.90", "Si 2.56 -0.50 1.72", "Si 1.05 0.90 -1.40", "Si 0.85 -1.27 -2.27", "Si -3.15 0.83 -1.20", "Si 2.78 4.53 -1.49", "Si -3.60 0.87 1.13", "Si -1.74 -0.06 2.25", "Si 2.34 4.15 0.84", "Si -1.11 1.95 -2.19", "Si 0.75 5.39 -2.26", "Si -3.28 3.04 1.90", "Si 2.80 2.26 -2.26", "Si -3.08 -1.38 -2.24", "Si 2.76 -2.45 -1.42", "Si 0.68 -5.82 0.91", "Si -0.96 -4.69 -2.29", "Si 4.40 3.11 1.61", "Si 4.62 0.94 -1.45", "Si 0.88 -5.83 -1.43"]}}, "states_in_HSE06+D3(BJ)": {"flat": {"moment_of_the_cell_muB": 0.0, "work_function_eV": 3.39}, "heaped": {"moment_of_the_cell_muB": 0.0, "work_function_eV": 3.25}, "clean slab": {"band_edges_from_the_vacuum_on_a_3x3_mesh_through_Gamma_eV": [-4.23, -2.56]}, "D3's_part_of_heaped_less_flat_which_can_jump_with_coordination_eV": -0.04}, "lone_adatom": {"binding_against_the_free_atom_eV": {"r²SCAN+rVV10": 4.93, "PBEsol": 6.33, "rev-vdW-DF2": 5.2, "HSE06+D3(BJ)": 4.61}, "in_r²SCAN+rVV10": {"each_atom's_nearest_in_the_slab_ang": ["Si 2.43, Si 2.43, Si 2.43, Si 2.46, Si 2.72, Si 2.72"], "heights_over_the_clean_slab's_highest_atom_but_H_ang": [-4.27], "largest_move_of_a_slab_atom_but_H_ang": 0.1, "bader_charge_e": -0.4, "atoms'_Hirshfeld_moments_muB": [1.0], "moment_of_the_cell_muB": 2.0, "highest_filled_and_lowest_empty_level_on_the_mesh_from_the_vacuum_eV": [-3.65, -3.18]}}, "free_atom's_unpaired_electrons": {"r²SCAN+rVV10": 4.0, "PBEsol": 4.0, "rev-vdW-DF2": 4.0, "HSE06+D3(BJ)": 4.0}, "bulk_metal_cohesive_energy_eV": {"r²SCAN+rVV10": 6.67, "PBEsol": 7.77, "rev-vdW-DF2": 7.16}, "clean_slab_in_r²SCAN+rVV10": {"band_edges_from_the_vacuum_on_a_3x3_mesh_through_Gamma_eV": [-3.96, -2.72]}, "other_runs": "Those of the lone adatom, the clean slab and the other references are in this pair's record of two atoms, and each smaller cluster's in its own.", "notes_on_the_results": {"doubts": ["The lone adatom lies 4.3 Å below the slab's highest atom but H, and so in the surface or a hollow of it.", "Under the flat cluster of 5, a slab atom over 4.5 Å away moved by 0.6 Å, so its energy may include a change of the surface itself.", "An atom of the flat cluster of 5 lies 4.6 Å below the slab's highest atom but H, and so in the surface or a hollow of it.", "Under the flat cluster, a slab atom over 4.5 Å away moved by 0.7 Å, so its energy may include a change of the surface itself.", "An atom of the flat cluster lies 4.7 Å below the slab's highest atom but H, and so in the surface or a hollow of it.", "Under the heaped cluster, a slab atom over 4.5 Å away moved by 0.7 Å, so its energy may include a change of the surface itself.", "An atom of the heaped cluster lies 4.8 Å below the slab's highest atom but H, and so in the surface or a hollow of it.", "The cluster that the energies use lies wholly beneath the slab's top layer, so they say nothing of how the metal binds to this surface or wets it.", "With 3 Ru a reacted structure lies lower in r²SCAN+rVV10, so the intact ones that the energies use are only metastable.", "The program questioned the state or energy of the flat cluster in HSE06+D3(BJ) (excitonic_instability) and the heaped cluster in HSE06+D3(BJ) (excitonic_instability)."]}, "run_times": ["relaxations with a learned potential, and not DFT, 4 runs (105 atoms): 1 to 29 s each on one shared H100.", "search for a cluster's structures on the learned potential PET-MAD-S v1.6.0 (105 atoms): 974 s on 8 vCPUs (AMD EPYC).", "search for a cluster's structures on the learned potential PET-OMat-S v1.0.0 (105 atoms): 856 s on 8 vCPUs (AMD EPYC).", "r²SCAN+rVV10 points of a first look at a cluster (first steps chosen on PET-MAD-S v1.6.0, corrected to them), in the DFT code, 9 runs (105 atoms): 160 to 684 s each on 8 vCPUs (AMD EPYC).", "r²SCAN+rVV10 points of a first look at a cluster (first steps chosen on PET-OMat-S v1.0.0, corrected to them), in the DFT code, 10 runs (105 atoms): 198 to 706 s each on 8 vCPUs (AMD EPYC, Intel Xeon).", "r²SCAN+rVV10 points of a first look at a cluster, in the DFT code, 3 runs (105 atoms): 440 to 622 s each on 8 vCPUs (AMD EPYC).", "r²SCAN+rVV10 points that relax a cluster (first steps chosen on PET-MAD-S v1.6.0, corrected to them), in the DFT code, 6 runs (105 atoms): 28 to 1,121 s each on 8 vCPUs (AMD EPYC).", "r²SCAN+rVV10 points that relax a cluster, in the DFT code, 2 runs (105 atoms): 123 to 237 s each on 8 vCPUs (AMD EPYC).", "r²SCAN+rVV10 points that relax a cluster, with the search for lower states (first steps chosen on PET-MAD-S v1.6.0, corrected to them), in the DFT code, 3 runs (105 atoms): 636 to 1,159 s each on 16 vCPUs (AMD EPYC, Intel Xeon).", "r²SCAN+rVV10 points that relax a cluster, with the search for lower states, in the DFT code (105 atoms): 2,118 s on 16 vCPUs (AMD EPYC).", "search for a cluster's structures at the lone adatom's depth, on the learned potential PET-MAD-S v1.6.0, 3 runs (105 atoms): 221 to 244 s each on 16 vCPUs (AMD EPYC, Intel Xeon).", "search for a cluster's structures at the lone adatom's depth, on the learned potential PET-OMat-S v1.0.0, 3 runs (105 atoms): 163 to 354 s each on 16 vCPUs (AMD EPYC).", "r²SCAN+rVV10 points that relax a cluster (first steps chosen on PET-OMat-S v1.0.0, corrected to them), in the DFT code, 5 runs (105 atoms): 44 to 297 s each on 8 vCPUs (AMD EPYC).", "r²SCAN+rVV10 points that relax a cluster, with the search for lower states (first steps chosen on PET-OMat-S v1.0.0, corrected to them), in the DFT code, 3 runs (105 atoms): 524 to 875 s each on 16 vCPUs (Intel Xeon).", "r²SCAN+rVV10 points of a first look at a cluster (first steps chosen on PET-MAD-S v1.6.0, corrected to them), in the DFT code, 10 runs (105 atoms): 23 to 49 s each on one H100.", "r²SCAN+rVV10 points of a first look at a cluster (first steps chosen on PET-OMat-S v1.0.0, corrected to them), in the DFT code, 10 runs (105 atoms): 22 to 44 s each on one H100.", "r²SCAN+rVV10 points that relax a cluster (first steps chosen on PET-MAD-S v1.6.0, corrected to them), in the DFT code, 2 runs (105 atoms): 19 to 41 s each on one H100.", "r²SCAN+rVV10 points that relax a cluster (first steps chosen on PET-OMat-S v1.0.0, corrected to them), in the DFT code (105 atoms): 25 s on one H100.", "r²SCAN+rVV10 points that relax a cluster, with the search for lower states (first steps chosen on PET-MAD-S v1.6.0, corrected to them), in the DFT code (105 atoms): 66 s on one H100.", "r²SCAN+rVV10 points that relax a cluster, with the search for lower states (first steps chosen on PET-OMat-S v1.0.0, corrected to them), in the DFT code (105 atoms): 40 s on one H100.", "PBEsol points that relax a cluster, with the search for lower states (first steps chosen on PET-MAD-S v1.6.0, corrected to them), in the DFT code (105 atoms): 22 s on one H100.", "rev-vdW-DF2 points that relax a cluster, with the search for lower states (first steps chosen on PET-MAD-S v1.6.0, corrected to them), in the DFT code (105 atoms): 49 s on one H100.", "HSE06+D3(BJ) single point of a cluster on its slab, with the search for lower states, in the DFT code, 2 runs (105 atoms): 52 to 61 s each on one H100.", "r²SCAN+rVV10 single points of a cluster lifted off its slab, with the search for lower states, in the DFT code, 2 runs (6 atoms): 42 to 43 s each on one H100.", "PBEsol points that relax a cluster, with the search for lower states (first steps chosen on PET-OMat-S v1.0.0, corrected to them), in the DFT code (105 atoms): 23 s on one H100.", "rev-vdW-DF2 points that relax a cluster, with the search for lower states (first steps chosen on PET-OMat-S v1.0.0, corrected to them), in the DFT code (105 atoms): 41 s on one H100."]}